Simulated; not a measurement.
{"formula": "FrLiNd2O4", "space_group": "Cmcm", "property": "refractive index and optical absorption", "method": {"name": "r²SCAN by independent particles, moved to HSE06's gap, without excitons, local fields, phonons or spin–orbit coupling", "program": "our DFT code", "known_error": "We have no test with 4f electrons held in the core, and in our tests on 54 other crystals with direct gaps over 1.2 eV, it missed the refractive index measured below the gap by 3% on average."}, "notes": ["The 4f electrons of Nd are held in the core, so every transition from or to them is missing, and the real crystal can absorb light below these onsets.", "Coordinates of k are in the reciprocal axes of the conventional cell.", "The remaining notes are on the crystal's structure and ground state.", "Nearly all the compounds of Fr from which the hull is built are copies of like elements' compounds, so a missing competing phase is likelier than usual.", "Nd is calculated as trivalent, with its 4f electrons held in the core, so their moment and levels are left out. Its PAW file is pslibrary's, regenerated with an added f projector that was set by agreement with VASP.", "The gap in r²SCAN is usually too narrow, but the 4f levels that are left out, above all Pr's and Tb's, can really lie inside a wide gap, and make the real one narrower still.", "The ground state's values with spin–orbit coupling are our DFT code's without it, plus the changes that VASP finds in r²SCAN, since our DFT code can't add it with our PAW files that hold 4f electrons in the core."], "structure": {"cell": {"a": 3.667, "b": 12.46, "c": 12.065}, "sites": [["Fr", "4c", 0, 0.0986, 0.25], ["Li", "4c", 0, 0.8159, 0.25], ["Nd", "8f", 0, 0.3654, 0.057], ["O", "4a", 0, 0, 0], ["O", "4c", 0, 0.3861, 0.25], ["O", "8f", 0, 0.2454, 0.598]], "relaxed_in": "r²SCAN", "starting_structure": "a guess, made by putting other elements into another crystal's structure, with its cell estimated from like compounds, by learned potentials and a fit to DFT's volumes"}, "values": {"refractive_index_at_long_wavelengths": 1.95, "electronic_permittivity": 3.81, "refractive_index_at_589_nm": 1.99, "refractive_index_at_589_nm_by_polarisation": {"along a": 2.01, "along b": 1.97, "along c": 2.0}, "birefringence_at_long_wavelengths": 0.039, "birefringence_at_589_nm": 0.043, "abbe_number": 35, "onset_of_direct_absorption_at_1_per_μm_eV": 4.93, "onset_above_band_gap_eV": 0.42, "onset_of_direct_absorption_at_10_per_μm_eV": 5.27, "direct_absorption_at_589_nm_per_μm": 0, "efficiency_of_an_ideal_solar_cell_0.5_μm_thick_by_direct_absorption_percent": 0.0}, "ground_state": {"method": "r²SCAN", "program": "our DFT code", "energy_above_hull_meV_per_atom": 0, "magnetic_order_without_4f_moments": "none"}, "notes_on_the_results": {"notes": ["Every transition is moved up by 0.91 eV, which makes the least direct gap 4.55 eV, as in HSE06. The band gap in HSE06 is 4.51 eV, and without phonons nothing is absorbed between the two.", "The transition across r²SCAN's least direct gap, at the zone-boundary point k = (0, 1, 0), is forbidden or nearly so: its Kane energy 2|p|²/m is under 0.01 eV. The first transition at that point whose mean Kane energy is 1 eV or more lies 0.91 eV higher.", "Direct absorption that is under 1 per μm, but can still matter in a thick piece, begins at the least direct gap of 4.55 eV.", "Some polarisation reaches 1 per μm at 4.78 eV, and at 5.01 eV all of them do, a spread of 0.24 eV. By axis, it is first reached at 4.96 eV along a, 4.78 eV along b and 5.01 eV along c.", "Up to 12 eV, the mean ε₂, smoothed by 0.1 eV, has peaks of 5.2 at 9.4 eV and 4.6 at 10.6 eV.", "The onsets share the error of HSE06's gap. In our tests on crystals other than halides to which it gave 4 to 6 eV, HSE06 missed 14 measured band gaps by 0.4 eV on average, nearly always too narrow, and 28 edges of absorption by as much, either way."]}, "run_times": {"this_property": ["Our DFT code, HSE06 single point with band energies (16 atoms, 24 k-points, bands at 3 k-points): 2.9 min on 16 vCPUs (Intel Xeon).", "Our DFT code, r²SCAN single point with independent-particle optics, 2 runs (16 atoms, 80 k-points): 40 s (1 k-point for the optics, 51 empty bands) and 14 min (76 empty bands, k·p interpolation between the k-points) on 4 vCPUs (Intel Xeon).", "Together these used 1.8 vCPU-hours."]}}